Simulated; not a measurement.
{"formula": "Y4PdSn3", "space_group": "Pmm2", "property": "orbital make-up of the electronic states", "method": {"name": "r²SCAN, with Löwdin's projections of the states", "program": "our DFT code", "known_error": "In our tests on 61 crystals, our DFT code and VASP agreed within 0.05 eV on a centre and 1 point on a share nine times in ten, but another choice of orbitals often changes a share by 10 to 60% of itself, and typically moves a centre by 0.1 eV, or by 0.3 for an early metal's d and 0.7 for a metal's p."}, "notes": ["Our DFT code projects the states on free atoms' orbitals, made orthogonal by Löwdin's method, and our own script averages over energy, so counts and shares are approximate.", "A shell's centre is the mean energy of the middle 80% of its filled states, over all its element's atoms, and its marks are the means around their 10% and 90% points. Its count includes its share of the bonds, so a formally empty shell has one too.", "Energies are from the Fermi level, and states are counted down to −12 eV, or −17 for Y 4d, Sn 5s and Sn 5p. A shell may have gaps between its marks, so its centre is a mean and needn't be a level. Weight in a distant band can pull a mark far out, and the centre too.", "Densities of states are of both spins, and are converged to about 5%, except beside narrow peaks and in dips. Those at the Fermi level are averaged over about 0.1 eV, so beside a steep edge they take in its tail.", "The rest of the states lies in shells that aren't named, such as most elements' outer s, or in no orbital, as between the atoms. Most metals' empty p shells aren't projected on, so their neighbours' counts and shares take in part of that weight.", "The d shell of Y is wide enough to take in part of the neighbours' states, so its weight in the filled states and at the Fermi level can be too high.", "These states are calculated without spin–orbit coupling, which would split Sn 5p."], "caution": "The crystal's structure or ground state is in some doubt; see the notes after the results.", "values": {"filled_shells": {"Y 4d": {"electrons_per_atom": 2.0, "centre_eV": -1.8, "lower_mark_eV": -5.7, "upper_mark_eV": -0.2}, "Pd 4d": {"electrons_per_atom": 9.3, "centre_eV": -3.12, "lower_mark_eV": -3.6, "upper_mark_eV": -2.3}, "Sn 5s": {"electrons_per_atom": 1.3, "centre_eV": -7.62, "lower_mark_eV": -9.2, "upper_mark_eV": -4.6}, "Sn 5p": {"electrons_per_atom": 3.0, "centre_eV": -2.33, "lower_mark_eV": -4.7, "upper_mark_eV": -0.6}}, "states_at_the_fermi_level_per_eV_per_atom": 0.62, "mean_states_per_eV_per_atom_in_ranges_from_the_fermi_level": {"−1.5 to 0 eV": 0.66, "−0.3 to 0 eV": 0.65, "0 to 0.3 eV": 0.56, "0 to 1.5 eV": 0.61}, "shares_at_the_fermi_level_percent": {"Y 4d": 63, "Sn 5p": 23, "Pd 4d": 3, "Sn 5s": 1, "the rest": 11}, "states_at_the_fermi_level_per_eV_per_atom_of_its_element": {"Y 4d": 0.78, "Pd 4d": 0.14, "Sn 5s": 0.011, "Sn 5p": 0.39}}, "structure": {"cell": {"a": 4.367, "b": 4.308, "c": 11.271}, "sites": [["Y", "1a", 0, 0, 0], ["Y", "1b", 0, 0.5, 0.526], ["Y", "1c", 0.5, 0, 0.2922], ["Y", "1d", 0.5, 0.5, 0.7865], ["Pd", "1a", 0, 0, 0.7373], ["Sn", "1b", 0, 0.5, 0.2463], ["Sn", "1c", 0.5, 0, 0.5714], ["Sn", "1d", 0.5, 0.5, 0.0631]], "relaxed_in": "r²SCAN", "starting_structure": "a guess, made by putting other elements into a known structure and scaling its cell"}, "ground_state": {"method": "r²SCAN", "program": "our DFT code", "energy_above_hull_meV_per_atom": 84, "magnetic_order": "none"}, "notes_on_the_results": {"notes": ["Within 1.5 eV of the Fermi level the density of states, per eV and atom and averaged over about 0.1 eV, is highest (0.88) at −0.65 eV. It stays above half of that from −1.53 to +0.42 eV, which reaches beyond those 1.5 eV. Within 1.5 eV of the Fermi level it is lowest (0.44) at +0.45 eV.", "The remaining notes are on the crystal's structure and ground state.", "The crystal's relaxation moved far from the starting structure."]}, "run_times": {"this_property": ["Our DFT code, r²SCAN single point with density of states (8 atoms, 256 k-points, 1,350-point k-mesh for the density of states): 43 s on 16 vCPUs (AMD EPYC)."]}}